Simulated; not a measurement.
{"formula": "Ba3YIrO6", "space_group": "R-3c", "property": "effective masses", "method": {"name": "r²SCAN without spin–orbit coupling or phonons, as the bare bands' conductivity masses, averaged over each edge's carriers at 300 K", "program": "The DFT code and BoltzTraP2 26.3.1"}, "notes": ["A carrier's mass is the harmonic mean over directions.", "The distance to the next band is the least at one k-point, among the states within 0.1 eV of the edge.", "Spin–orbit coupling on its heavy atoms can change the masses markedly.", "Coordinates of k are in the reciprocal axes of the conventional cell.", "The remaining notes are on the crystal's structure and ground state.", "In our tests on compounds of Rh, Ir, Pd, Pt or Au with oxygen or a halogen, the gap in r²SCAN was typically 30 to 50% narrower than HSE06's, which may itself be too wide.", "With spin–orbit coupling a gap in r²SCAN is usually too narrow, so it needn't be nearer the real one than the gap without."], "caution": "Some of these results are doubtful; see the notes after them.", "values": {"electron_mass_mₑ": 1.2, "electron_masses_by_direction_mₑ": {"in the ab plane": 6.0, "along c": 0.46}, "electron_density_of_states_mass_mₑ": 3.8, "effective_density_of_conduction_states_at_300_K_per_cm3": 1.9e+20, "conduction_bottom_at": "Γ", "distance_to_the_next_conduction_band_eV": 0.18, "hole_mass_mₑ": 6.3, "hole_masses_by_direction_mₑ": {"in the ab plane": 6.2, "along c": 6.7}, "hole_density_of_states_mass_mₑ": 16, "effective_density_of_valence_states_at_300_K_per_cm3": 1.6e+21, "valence_top_at": "zone-boundary point k = (0.5, 0.5, 0)", "distance_to_the_next_valence_band_eV": 0.0}, "structure": {"cell": {"a": 10.286, "c": 11.64}, "sites": [["Ba", "18e", 0.3675, 0, 0.25], ["Y", "6a", 0, 0, 0.25], ["Ir", "6b", 0, 0, 0], ["O", "36f", 0.0184, 0.1684, 0.3857]], "relaxed_in": "r²SCAN", "starting_structure": "a guess, made by putting other elements into another crystal's structure, and relaxing or resizing it with learned potentials"}, "ground_state": {"method": "r²SCAN", "program": "dft", "energy_above_hull_meV_per_atom": 0, "magnetic_order": "none"}, "notes_on_the_results": {"notes": ["The valence band comes within 0.02 eV of its top at Γ too."], "on_the_method": {"known_error": "We have no test on bands as narrow as its holes', whose masses depend strongly on the functional, and whose real carriers often hop as small polarons."}}, "run_times": {"this_property": ["r²SCAN single point with band energies, 5 runs (22 atoms, 32 k-points): from 11 s (bands at 26 k-points) to 36 s (bands at 320 k-points) on 16 vCPUs (AMD EPYC), summing to 2.4 min.", "r²SCAN single point with band energies, 2 runs (22 atoms, 32 k-points): 9 s (bands at 2 k-points) and 11 s (bands at 3 k-points) on 4 vCPUs (AMD EPYC).", "BoltzTraP2, band interpolation and Boltzmann transport (22 atoms, 10 bands, 416 irreducible k-points): 20 s on 4 vCPUs (AMD EPYC).", "Together these used 41 vCPU-minutes."]}}